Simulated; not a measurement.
{"series": "Single impacts of Ar on bare monoclinic HfO₂(-111), after adding 10.7 HF per nm², along the normal, aimed at point 1 of an evenly scattered sequence", "what_changes": "the impact's energy", "about": "These values are gathered from the members' own records, and the series may have further members that aren't given here. A pair of members is compared in the methods that have both. The methods disagree on it if two put it in opposite orders, each by more than any stated margin, and it's otherwise too close to tell if one is within that margin. Signs are counted likewise. A percentage is null where the mean size is within the margin. Agreement between methods doesn't show that they're right.", "quantities": [{"quantity": "the share of its energy that the projectile takes away, in %", "methods_and_checks": ["Each value is from one trajectory of a neutral atom into a slab at rest, by Born–Oppenheimer dynamics in VASP in the functional that is named. It hasn't been checked against measurements. The periodic cells are small, which can change what leaves and the damage. Such cells were tested against much larger ones with Ar, on a learned potential. Where either cell lost an atom off its top, both lost as many in about 70%. The counts of broken bonds differed by 28% of their mean. Bonds are judged by distance."], "members": [{"member": "25 eV", "note": "In r²SCAN: The Ar is reflected, and keeps 3.08 eV (12.3% of its energy). Knocked off the top: H₂O and HF. Once relaxed, the slab's remaining atoms are within 0.5 Å of their places, and no bond between them is broken or new. Its own record lists a doubt.", "r²SCAN": 12.3}, {"member": "50 eV", "note": "In r²SCAN: The Ar is reflected, and keeps 6.61 eV (13.2% of its energy). Knocked off the top: HF. Once relaxed, atoms of the slab that have moved by over 1 Å: 1 O, 1 F and 2 H (the deepest began 1.7 Å beneath the host's top). The furthest move is 2.50 Å. Bonds between its remaining atoms that are broken: 1 O–H. New ones: 1 O–H (0.99 Å). Its own record lists a doubt.", "r²SCAN": 13.2}]}, {"quantity": "the projectile's greatest depth beneath the host's highest atom, in Å", "methods_and_checks": ["Each value is from one trajectory of a neutral atom into a slab at rest, by Born–Oppenheimer dynamics in VASP in the functional that is named. It hasn't been checked against measurements."], "members": [{"member": "25 eV", "note": "Its own record lists a doubt.", "r²SCAN": 1.52}, {"member": "50 eV", "note": "Its own record lists a doubt.", "r²SCAN": 2.49}]}, {"quantity": "the greatest kinetic energy of any of the slab's atoms, in eV", "methods_and_checks": ["Each value is from one trajectory of a neutral atom into a slab at rest, by Born–Oppenheimer dynamics in VASP in the functional that is named. It hasn't been checked against measurements."], "members": [{"member": "25 eV", "note": "Its own record lists a doubt.", "r²SCAN": 5.28}, {"member": "50 eV", "note": "Its own record lists a doubt.", "r²SCAN": 9.24}]}, {"quantity": "the potential energy at the step with the greatest force on the projectile, in eV", "methods_and_checks": ["Single points in VASP on structures from one r²SCAN trajectory for each member, counted from the slab at rest and the projectile far away. All the methods share those structures, and what an impact leaves is partly chance, so their agreement doesn't make a jump between members a trend. No such energy has been checked against a measurement."], "members": [{"member": "25 eV", "note": "Its own record lists a doubt.", "r²SCAN": 9.59, "r²SCAN+rVV10": 9.37, "PBEsol": 8.95, "RPBE": 10.66}, {"member": "50 eV", "note": "Its own record lists a doubt.", "r²SCAN": 15.61, "r²SCAN+rVV10": 15.38, "PBEsol": 14.61, "RPBE": 16.59, "HSE06": 15.59}], "agreement": {"margin": 0.2, "all methods": {"on_each_member's_sign": {"agree": 2, "disagree": 0}, "on_each_pair's_order": {"agree": 1, "disagree": 0}}, "r²SCAN+rVV10 against r²SCAN": {"on_each_member's_sign": {"agree": 2, "disagree": 0}, "on_each_pair's_order": {"agree": 1, "disagree": 0}, "mean_difference": -0.225, "mean_absolute_difference_as_percent_of_the_mean_size": 1.8, "mean_absolute_difference_in_changes_between_members_as_percent_of_their_mean_size": 0.2}, "PBEsol against r²SCAN": {"on_each_member's_sign": {"agree": 2, "disagree": 0}, "on_each_pair's_order": {"agree": 1, "disagree": 0}, "mean_difference": -0.82, "mean_absolute_difference_as_percent_of_the_mean_size": 6.5, "mean_absolute_difference_in_changes_between_members_as_percent_of_their_mean_size": 6.0}, "RPBE against r²SCAN": {"on_each_member's_sign": {"agree": 2, "disagree": 0}, "on_each_pair's_order": {"agree": 1, "disagree": 0}, "mean_difference": 1.03, "mean_absolute_difference_as_percent_of_the_mean_size": 8.1, "mean_absolute_difference_in_changes_between_members_as_percent_of_their_mean_size": 1.5}}}, {"quantity": "the lasting energy of the relaxed slab and of all that left it, in eV", "methods_and_checks": ["Single points in VASP on structures from one r²SCAN trajectory for each member, counted from the slab at rest and the projectile far away. All the methods share those structures, and what an impact leaves is partly chance, so their agreement doesn't make a jump between members a trend. No such energy has been checked against a measurement. The periodic cells are small, which can change what leaves and the damage. Such cells were tested against much larger ones with Ar, on a learned potential. Where either cell lost an atom off its top, both lost as many in about 70%. The counts of broken bonds differed by 28% of their mean. Bonds are judged by distance."], "members": [{"member": "25 eV", "note": "Its own record lists a doubt.", "r²SCAN": 3.51, "r²SCAN+rVV10": 3.83, "PBEsol": 3.3, "RPBE": 2.1}, {"member": "50 eV", "note": "Its own record lists a doubt.", "r²SCAN": 1.28, "r²SCAN+rVV10": 1.45, "PBEsol": 1.17, "RPBE": 0.48}], "agreement": {"margin": 0.3, "all methods": {"on_each_member's_sign": {"agree": 2, "disagree": 0}, "on_each_pair's_order": {"agree": 1, "disagree": 0}}, "r²SCAN+rVV10 against r²SCAN": {"on_each_member's_sign": {"agree": 2, "disagree": 0}, "on_each_pair's_order": {"agree": 1, "disagree": 0}, "mean_difference": 0.245, "mean_absolute_difference_as_percent_of_the_mean_size": 10.2, "mean_absolute_difference_in_changes_between_members_as_percent_of_their_mean_size": 6.7}, "PBEsol against r²SCAN": {"on_each_member's_sign": {"agree": 2, "disagree": 0}, "on_each_pair's_order": {"agree": 1, "disagree": 0}, "mean_difference": -0.16, "mean_absolute_difference_as_percent_of_the_mean_size": 6.7, "mean_absolute_difference_in_changes_between_members_as_percent_of_their_mean_size": 4.5}, "RPBE against r²SCAN": {"on_each_member's_sign": {"agree": 2, "disagree": 0}, "on_each_pair's_order": {"agree": 1, "disagree": 0}, "mean_difference": -1.1, "mean_absolute_difference_as_percent_of_the_mean_size": 46.1, "mean_absolute_difference_in_changes_between_members_as_percent_of_their_mean_size": 27.4}}}]}